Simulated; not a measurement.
{"series": "Adsorption of the methylaluminium chlorides on amorphous HfO₂ with 6.7 OH per nm²", "what_changes": "the number of Cl", "about": "These values are gathered from the members' own records, and the series may have further members that aren't given here. A pair of members is compared in the methods that have both. The methods disagree on it if two put it in opposite orders, each by more than any stated margin, and it's otherwise too close to tell if one is within that margin. Signs are counted likewise. A percentage is null where the mean size is within the margin. Agreement between methods doesn't show that they're right.", "quantities": [{"quantity": "adsorption energy, in eV", "methods_and_checks": ["Plane-wave PAW DFT, with one adsorbate in a periodic slab's cell. A learned potential proposed the poses, r²SCAN+rVV10 relaxed the best, and the other functionals took its lowest structure, which they relaxed again on metals and left as it was elsewhere, so another form may be lower in them. Each value is for the lowest structure found in which the adsorbate stays whole, counted from the clean slab and the free adsorbate, and is negative for binding. A member that reacted in every start, or in effect in its lowest structure, is missing. Reactions weren't searched for and no barrier was calculated, so a member with no remark on a lower product may be only metastable too. Members can also differ in their cell, as each one's coverage shows, and unlike surfaces in their slab's thickness and in how fully they're ended."], "members": [{"member": "AlMe3", "note": "0.8 per nm²; Al bonded to the surface's O at 1.81 Å, with 1 Hf–O bond of the slab opened; counted from the monomer, though its vapour can be largely dimers; its class is unchecked against measurements", "r²SCAN+rVV10": -1.72, "rev-vdW-DF2": -1.45, "RPBE-D3": -1.35, "HSE06-D3": -1.69, "ωB97M-V": -1.65}, {"member": "AlMe2Cl", "note": "0.8 per nm²; Al bonded to the surface's O at 1.83 Å, hydrogen-bonded; counted from the monomer, though its vapour can be largely dimers; its class is unchecked against measurements", "r²SCAN+rVV10": -2.18, "rev-vdW-DF2": -1.88, "RPBE-D3": -1.82, "HSE06-D3": -2.29, "ωB97M-V": -2.12}, {"member": "AlMeCl2", "note": "0.8 per nm²; Cl bonded to the surface's Hf at 2.68 Å, hydrogen-bonded, with 1 Al–Cl bond much stretched, reaching below the outermost atoms; counted from the monomer, though its vapour can be largely dimers; its class is unchecked against measurements; its own record has a doubt", "r²SCAN+rVV10": -2.74, "rev-vdW-DF2": -2.32, "RPBE-D3": -2.12, "HSE06-D3": -2.83, "ωB97M-V": -2.77}, {"member": "AlCl3", "note": "0.8 per nm²; Al bonded to the surface's O at 1.75 Å, hydrogen-bonded, with 1 O–H bond of the slab opened, reaching below the outermost atoms; counted from the monomer, though its vapour can be largely dimers; its class is unchecked against measurements", "r²SCAN+rVV10": -2.95, "rev-vdW-DF2": -2.64, "RPBE-D3": -2.47, "HSE06-D3": -3.13, "ωB97M-V": -2.9}], "agreement": {"margin": 0.05, "all methods": {"on_each_member's_sign": {"agree": 4, "disagree": 0}, "on_each_pair's_order": {"agree": 6, "disagree": 0}}, "rev-vdW-DF2 against r²SCAN+rVV10": {"on_each_member's_sign": {"agree": 4, "disagree": 0}, "on_each_pair's_order": {"agree": 6, "disagree": 0}, "mean_difference": 0.325, "mean_absolute_difference_as_percent_of_the_mean_size": 13.6, "mean_absolute_difference_in_changes_between_members_as_percent_of_their_mean_size": 10.8}, "RPBE-D3 against r²SCAN+rVV10": {"on_each_member's_sign": {"agree": 4, "disagree": 0}, "on_each_pair's_order": {"agree": 6, "disagree": 0}, "mean_difference": 0.458, "mean_absolute_difference_as_percent_of_the_mean_size": 19.1, "mean_absolute_difference_in_changes_between_members_as_percent_of_their_mean_size": 20.9}, "HSE06-D3 against r²SCAN+rVV10": {"on_each_member's_sign": {"agree": 4, "disagree": 0}, "on_each_pair's_order": {"agree": 6, "disagree": 0}, "mean_difference": -0.0875, "mean_absolute_difference_as_percent_of_the_mean_size": 4.3, "mean_absolute_difference_in_changes_between_members_as_percent_of_their_mean_size": 15.3}, "ωB97M-V against r²SCAN+rVV10": {"on_each_member's_sign": {"agree": 4, "disagree": 0}, "on_each_pair's_order": {"agree": 6, "disagree": 0}, "mean_difference": 0.0375, "mean_absolute_difference_as_percent_of_the_mean_size": 2.2, "mean_absolute_difference_in_changes_between_members_as_percent_of_their_mean_size": 7.3}}}]}